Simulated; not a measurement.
{"property": "how strain changes a point defect's energies", "host": "polar Hf0.5Zr0.5O2 with its cations ordered", "formula": "HfZrO4", "defect": "a vacancy of O paired with a vacancy of Zr", "symbol": "v_O–v_Zr", "method": "Plane-wave PAW DFT, in a supercell of 144 sites with one k-point away from Γ, Gaussian smearing of 0.01 eV and no symmetry, at 0 K and without vibrations, dispersion or spin–orbit coupling. Each charge starts from its own lowest site, structure and spin, which a search of many sites, rebonded shapes and random moves had found in r²SCAN and HSE06, without strain and with an older build. HSE06 relaxed the atoms to 0.005 eV/Å without strain, and to 0.01 at each strain of the series. DD-r²SCAN, r²SCAN and HSEsol each moved the atoms again, without strain. Each method has its own lattice and elastic constants, and its cutoff's middle is 510 eV in HSE06, 570 eV in DD-r²SCAN, 570 eV in r²SCAN and 570 eV in HSEsol. DD-r²SCAN is a dielectric-dependent global hybrid on r²SCAN, whose 20.5% of exact exchange is the inverse of r²SCAN's optical permittivity. Each relaxed cell was searched for lower electronic states, with an open shell's net spin held. A strained one starts from the unstrained structure and magnetic order, so another form may come lower under strain. Dipoles come from the stress less the perfect supercell's, averaged over the defect's own symmetry. Charged formation energies have Kumagai and Oba's correction, with r²SCAN's static permittivity and its slope in the strain. Their dipoles take the band edge's own slope, in place of the program's estimated offset.", "known_error": "Against measurements, and as a share of their mean size, HSE06 missed the volumes of 12 dopants in Si, Ge, GaAs and diamond by 20% on average, the pressure shifts of 16 levels in Si, Ge, GaAs and InP by 19%, and the traceless dipoles of 6 defects in Si and diamond by 26%, with every clear sign right. Most of those levels' shifts are largely the band's own. No other host was checked, and so no oxide or nitride.", "definitions": "Strain and stress are positive in tension. The conventional cell's a lies along x and its b in the plane of x and y, and tensors are listed as xx, yy, zz, yz, xz and xy. The elastic dipole is minus the formation energy's slope in the strain, with the atoms' chemical potentials fixed. The relaxation volume is that energy's slope in the pressure, where 1 Å³ is 6.24 meV/GPa. It's the crystal's change of volume at a fixed number of sites. An atom's listed neighbours are only its nearest, and may leave out bonds that are over about a tenth longer. So these volumes and the series leave out the new site that a vacancy's atom may take elsewhere, which its formation volume and enthalpy would include. A charged defect's values depend on where its electrons go, and have the Fermi level tied to the valence band's top unless they name the conduction band. Where a strain splits either edge, dipoles and slopes take its mean, while the series takes the highest valence state and the lowest conduction one. Under biaxial strain the crystal is a film on the named plane with a free face, and under uniaxial stress a bar along the named direction with free sides, both by linear elasticity. The values hold only for the printed form and its copies under the host's symmetry. Any form on an unlike site or along an unlike bond wasn't strained, though it can lie close in energy and have slopes of the other sign.", "notes": ["By the search it can also take the charge -6, 0, +1 and +2, at which it wasn't strained.", "All the methods share a supercell and k-point that needn't have the host's symmetry. Where an unpaired electron has nearly equal orbitals to choose from, that can pick one or turn the dipole.", "DD-r²SCAN has no value for the charge -4, since its spin was shared out differently.", "In HSE06 the correction for the charge's images gives +3 Å³ of the relaxation volume of the charge -4, which is less sure for that."], "host_crystal": {"space_group": "Pc", "a_b_c_Å": {"HSE06": [5.256, 5.046, 5.072], "DD-r²SCAN": [5.242, 5.034, 5.059], "r²SCAN": [5.265, 5.051, 5.078], "HSEsol": [5.214, 5.014, 5.035]}, "β_in_HSE06_degrees": 90.2, "volume_per_atom_Å3": {"HSE06": 11.21, "DD-r²SCAN": 11.13, "r²SCAN": 11.25, "HSEsol": 10.97}, "bulk_modulus_GPa": {"HSE06": 215, "DD-r²SCAN": 227, "r²SCAN": 214, "HSEsol": 233}, "elastic_constants_in_HSE06_GPa": {"C11": 370, "C12": 141, "C13": 105, "C22": 415, "C23": 132, "C25": 3, "C33": 406, "C35": 3, "C44": 95, "C46": -2, "C55": 88, "C66": 130}, "band_gap_eV": {"HSE06": 5.63, "DD-r²SCAN": 6.36, "r²SCAN": 4.47, "HSEsol": 5.61}, "gap_under_pressure_meV_per_GPa": {"HSE06": 10.9, "DD-r²SCAN": 13.5, "r²SCAN": 13.0, "HSEsol": 14.1}, "dipole_to_add_per_unit_charge_for_the_conduction_band_in_HSE06_eV": [-0.3, 3.6, 4.3, 0.0, 0.6, 0.0]}, "states": [{"charge": -2, "net_spin_μB": 0, "structure_in_HSE06": {"point_group_within_0.1_Å": "1", "in_words": "A site of Zr, which in the perfect crystal has 7 neighbours at a mean 2.16 Å, is empty, with 6 O at 2.26 to 2.51 Å from its middle. A site of O, which in the perfect crystal has 3 neighbours at a mean 2.10 Å, is empty, with 1 Hf at 2.31 Å and 1 Zr at 2.36 Å from its middle. The host's other largest moves are O by 0.42 Å and O by 0.36 Å.", "nearest_atoms_Å": ["O 1.16 -2.84 -0.89", "O -2.19 -0.29 -0.50", "O 1.09 1.89 1.68", "Hf -0.16 -1.92 -2.33", "Zr 2.38 -1.86 0.49", "O -1.74 2.32 1.74", "O -1.66 2.38 -1.03", "O 1.27 1.98 -1.04", "O -1.00 -0.16 2.59"]}, "elastic_dipole_eV": {"HSE06": [2.0, 7.4, 15.1, -0.9, -0.1, -1.9], "DD-r²SCAN": [1.8, 6.8, 15.3, -1.2, -0.2, -2.2], "r²SCAN": [1.2, 6.0, 14.5, -0.9, -0.2, -2.1], "HSEsol": [2.6, 7.0, 15.3, -1.3, -0.1, -2.5]}, "relaxation_volume_Å3": {"HSE06": 5.9, "DD-r²SCAN": 5.7, "r²SCAN": 5.4, "HSEsol": 5.9}, "relaxation_volume_with_the_Fermi_level_at_the_conduction_band_Å3": {"HSE06": 2.5, "DD-r²SCAN": 1.3, "r²SCAN": 1.2, "HSEsol": 1.4}, "slopes_of_the_formation_energy": {"meV_per_%_of_biaxial_strain": {"(0 0 1)": {"HSE06": -5, "DD-r²SCAN": 5, "r²SCAN": 16, "HSEsol": 1}}, "meV_per_%_of_strain_under_uniaxial_stress": {"[1 0 0]": {"HSE06": 26, "DD-r²SCAN": 29, "r²SCAN": 32, "HSEsol": 25}}}}, {"charge": -3, "net_spin_μB": 1, "structure_in_HSE06": {"point_group_within_0.04_Å": "1", "in_words": "A site of Zr, which in the perfect crystal has 7 neighbours at a mean 2.16 Å, is empty, with 6 O at 2.27 to 2.52 Å from its middle. A site of O, which in the perfect crystal has 3 neighbours at a mean 2.10 Å, is empty, with 1 Hf at 2.18 Å and 1 Zr at 2.21 Å from its middle. The host's other largest moves are O by 0.45 Å. The largest moments, in μB, are 0.33 on Zr and 0.32 on Hf.", "nearest_atoms_Å": ["Hf -0.09 -1.86 -2.23", "Zr 2.26 -1.84 0.40", "O 1.10 1.90 1.67", "O -2.22 -0.27 -0.50", "O -1.74 2.33 1.73", "O -1.65 2.40 -1.03", "O 1.29 2.01 -1.04", "O -0.99 -0.13 2.61"]}, "elastic_dipole_eV": {"HSE06": [1.1, 12.4, 14.9, -0.2, -1.5, -1.7], "DD-r²SCAN": [1.1, 12.1, 15.0, -0.6, -1.9, -1.8], "r²SCAN": [0.4, 10.9, 14.6, -0.3, -1.7, -1.7], "HSEsol": [2.0, 12.0, 14.9, -0.7, -1.6, -2.1]}, "relaxation_volume_Å3": {"HSE06": 6.7, "DD-r²SCAN": 6.5, "r²SCAN": 6.3, "HSEsol": 6.7}, "relaxation_volume_with_the_Fermi_level_at_the_conduction_band_Å3": {"HSE06": 1.5, "DD-r²SCAN": 0.0, "r²SCAN": 0.0, "HSEsol": -0.1}, "slopes_of_the_formation_energy": {"meV_per_%_of_biaxial_strain": {"(0 0 1)": {"HSE06": -48, "DD-r²SCAN": -42, "r²SCAN": -25, "HSEsol": -45}}, "meV_per_%_of_strain_under_uniaxial_stress": {"[1 0 0]": {"HSE06": 49, "DD-r²SCAN": 52, "r²SCAN": 55, "HSEsol": 47}}}}, {"charge": -4, "net_spin_μB": 0, "structure_in_HSE06": {"point_group_within_0.1_Å": "1", "in_words": "A site of Zr, which in the perfect crystal has 7 neighbours at a mean 2.16 Å, is empty, with 6 O at 2.27 to 2.54 Å from its middle. A site of O, which in the perfect crystal has 3 neighbours at a mean 2.10 Å, is empty, with 1 Hf at 2.02 Å and 1 Zr at 2.10 Å from its middle. The host's other largest moves are O by 0.48 Å.", "nearest_atoms_Å": ["Hf -0.02 -1.80 -2.10", "Zr 2.17 -1.79 0.35", "O 1.10 1.90 1.67", "O -2.24 -0.26 -0.48", "O -1.74 2.33 1.72", "O -1.65 2.40 -1.03", "O 1.30 2.04 -1.04", "O -0.98 -0.12 2.65"]}, "elastic_dipole_eV": {"HSE06": [2.7, 18.4, 17.4, 0.2, -1.9, -1.6], "r²SCAN": [1.4, 15.8, 17.5, -0.3, -1.9, -2.1], "HSEsol": [3.6, 17.5, 17.0, -0.7, -2.1, -2.3]}, "relaxation_volume_Å3": {"HSE06": 9.0, "r²SCAN": 8.4, "HSEsol": 8.7}, "relaxation_volume_with_the_Fermi_level_at_the_conduction_band_Å3": {"HSE06": 2.1, "r²SCAN": 0.0, "HSEsol": -0.3}, "slopes_of_the_formation_energy": {"meV_per_%_of_biaxial_strain": {"(0 0 1)": {"HSE06": -109, "r²SCAN": -66, "HSEsol": -103}}, "meV_per_%_of_strain_under_uniaxial_stress": {"[1 0 0]": {"HSE06": 55, "r²SCAN": 65, "HSEsol": 53}}}}], "levels": [{"transition": "(-2/-3)", "above_the_valence_band_eV": {"HSE06": 5.05, "DD-r²SCAN": 5.37, "r²SCAN": 4.17, "HSEsol": 5.04}, "growth_of_its_distance_from_the_valence_band_meV_per_GPa": {"HSE06": 5, "DD-r²SCAN": 5, "r²SCAN": 6, "HSEsol": 5}, "growth_of_its_distance_from_the_conduction_band_meV_per_GPa": {"HSE06": 6, "DD-r²SCAN": 8, "r²SCAN": 7, "HSEsol": 9}}, {"transition": "(-3/-4)", "notes": ["In r²SCAN it lies outside the gap."], "above_the_valence_band_eV": {"HSE06": 5.39, "r²SCAN": 4.55, "HSEsol": 5.41}, "growth_of_its_distance_from_the_valence_band_meV_per_GPa": {"HSE06": 15, "r²SCAN": 13, "HSEsol": 13}, "growth_of_its_distance_from_the_conduction_band_meV_per_GPa": {"HSE06": -4, "r²SCAN": 0, "HSEsol": 1}}], "agreement_of_the_methods": "Each of the defect's volumes and slopes has 3 to 4 methods. Of the 15 that aren't close to zero, they differ on the sign of 3 (the biaxial slope for the charge -2 on (0 0 1), the volume of the charge -3 at the conduction band and the volume of the charge -4 at the conduction band), and their range is a median 20% of the largest size. They agree on the order of the charges' volumes.", "series_in_HSE06": {"hydrostatic_pressure": {"volume_change_%": [-1.5, 0.0, 1.5], "pressure_GPa": [3.38, 0.0, -3.06], "band_gap_eV": [5.668, 5.627, 5.598], "charge_-2": {"change_in_formation_energy_meV": [112, 0, -122], "mean_distance_from_an_empty_site_of_Zr_to_its_neighbours_Å": [2.367, 2.391, 2.416], "mean_distance_from_an_empty_site_of_O_to_its_neighbours_Å": [2.319, 2.335, 2.351]}, "charge_-3": {"change_in_formation_energy_meV": [123, 0, -134], "mean_distance_from_an_empty_site_of_Zr_to_its_neighbours_Å": [2.378, 2.4, 2.425], "mean_distance_from_an_empty_site_of_O_to_its_neighbours_Å": [2.182, 2.199, 2.215]}, "charge_-4": {"change_in_formation_energy_meV": [167, 0, -180], "mean_distance_from_an_empty_site_of_Zr_to_its_neighbours_Å": [2.387, 2.407, 2.43], "mean_distance_from_an_empty_site_of_O_to_its_neighbours_Å": [2.062, 2.065, 2.067]}, "(-2/-3)_above_the_valence_band_eV": [5.059, 5.047, 5.035], "(-3/-4)_above_the_valence_band_eV": [5.432, 5.388, 5.342]}, "biaxial_strain_on_(0 0 1)": {"strain_%": [-2.0, -1.0, 0.0, 1.0, 2.0], "stress_GPa": [-10.21, -4.89, 0.0, 4.36, 8.01], "volume_change_per_unit_strain": 1.42, "band_gap_eV": [5.648, 5.638, 5.627, 5.625, 5.643], "rise_of_the_valence_top_beyond_its_mean_slope_meV": [0, -1, 0, -4, -19], "charge_-2": {"change_in_formation_energy_meV": [-119, -22, 0, -26, -78], "mean_distance_from_an_empty_site_of_Zr_to_its_neighbours_Å": [2.355, 2.372, 2.391, 2.412, 2.434], "mean_distance_from_an_empty_site_of_O_to_its_neighbours_Å": [2.305, 2.32, 2.335, 2.35, 2.365]}, "charge_-3": {"change_in_formation_energy_meV": [-42, 17, 0, -65, -145], "mean_distance_from_an_empty_site_of_Zr_to_its_neighbours_Å": [2.366, 2.382, 2.4, 2.421, 2.443], "mean_distance_from_an_empty_site_of_O_to_its_neighbours_Å": [2.175, 2.186, 2.199, 2.211, 2.221]}, "charge_-4": {"change_in_formation_energy_meV": [46, 74, 0, -126, -276], "mean_distance_from_an_empty_site_of_Zr_to_its_neighbours_Å": [2.371, 2.39, 2.407, 2.427, 2.446], "mean_distance_from_an_empty_site_of_O_to_its_neighbours_Å": [2.082, 2.063, 2.065, 2.063, 2.058]}, "(-2/-3)_above_the_valence_band_eV": [5.124, 5.087, 5.047, 5.008, 4.979], "(-3/-4)_above_the_valence_band_eV": [5.477, 5.445, 5.388, 5.327, 5.258]}, "uniaxial_stress_along_[1 0 0]": {"strain_%": [-1.0, 0.0, 1.0], "stress_GPa": [-3.24, 0.0, 2.98], "volume_change_per_unit_strain": 0.55, "band_gap_eV": [5.607, 5.627, 5.648], "charge_-2": {"change_in_formation_energy_meV": [-35, 0, 19], "mean_distance_from_an_empty_site_of_Zr_to_its_neighbours_Å": [2.38, 2.391, 2.401], "mean_distance_from_an_empty_site_of_O_to_its_neighbours_Å": [2.323, 2.335, 2.345]}, "charge_-3": {"change_in_formation_energy_meV": [-59, 0, 43], "mean_distance_from_an_empty_site_of_Zr_to_its_neighbours_Å": [2.39, 2.4, 2.411], "mean_distance_from_an_empty_site_of_O_to_its_neighbours_Å": [2.19, 2.199, 2.207]}, "charge_-4": {"change_in_formation_energy_meV": [-64, 0, 44], "mean_distance_from_an_empty_site_of_Zr_to_its_neighbours_Å": [2.397, 2.407, 2.417], "mean_distance_from_an_empty_site_of_O_to_its_neighbours_Å": [2.06, 2.065, 2.067]}, "(-2/-3)_above_the_valence_band_eV": [5.024, 5.047, 5.071], "(-3/-4)_above_the_valence_band_eV": [5.384, 5.388, 5.389]}}, "run_times": ["HSE06 relaxation and search for lower states of the perfect supercell, in the DFT code (144 atoms): 38 s on one H100.", "HSE06 relaxation and search for lower states, in the DFT code (142 atoms): 40 s on one H100.", "HSE06 relaxations and searches for lower states under strain of the perfect supercell, in the DFT code, 2 runs (144 atoms): 71 to 140 s each on one H200.", "HSE06 relaxations and searches for lower states under strain of the perfect supercell, in the DFT code (144 atoms): 72 s on one H100.", "HSE06 relaxations and searches for lower states under strain, in the DFT code, 3 runs (142 atoms): 217 to 480 s each on one H200.", "HSE06 relaxation and search for lower states, in the DFT code, 2 runs (142 atoms): 39 to 74 s each on one H200.", "DD-r²SCAN relaxation and search for lower states of the perfect supercell, in the DFT code (144 atoms): 51 s on one H100.", "DD-r²SCAN relaxation and search for lower states, in the DFT code, 3 runs (142 atoms): 47 to 119 s each on one H200.", "r²SCAN relaxation and search for lower states of the perfect supercell, in the DFT code (144 atoms): 185 s on 8 vCPUs (AMD EPYC).", "r²SCAN relaxation and search for lower states, in the DFT code, 3 runs (142 atoms): 210 to 1,052 s each on 8 vCPUs (AMD EPYC).", "HSEsol relaxation and search for lower states of the perfect supercell, in the DFT code (144 atoms): 56 s on one H200.", "HSEsol relaxation and search for lower states, in the DFT code, 3 runs (142 atoms): 46 to 80 s each on one H200."]}